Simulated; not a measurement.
{"property": "segregation of a dopant, solute or vacancy to a planar fault", "host": "TiN", "host_structure": "rock-salt", "fault": "coherent twin boundary through the cations on (1 1 1)", "guest": "Pt on a site of Ti", "series": ["Guests on sites of Ti at the coherent twin boundary through the cations on (1 1 1) in rock-salt TiN"], "definition": "A segregation energy is that of the cell with the guest at a site, less that with it at the reference, 7.4 Å from the fault's middle. A negative one means that the fault binds the guest. The crystal is mirrored across the boundary.", "method": "r²SCAN, with plane waves and PAW, in a fixed periodic cell of 252 sites, in which the faults lie 17 Å apart and the guest 9.0 Å from its images. The learned potential PET-MAD, which knows no charge, relaxed 12 starts, with the guest or its neighbours pushed off each site. r²SCAN relaxed every atom, from each ideal site and from a form off it, keeping each start's symmetry. The plane waves faded out smoothly about a cutoff of 570 eV, with Gaussian smearing of 0.2 eV, and energies are taken to zero width. It was relaxed on 3×3×1 k-points, and its energy is on 8×8×2. The DFT code's search for lower electronic states ran on each final structure, on the coarser mesh, and included magnetic ones. PBEsol and RPBE repeated the main sites as single points on r²SCAN's structures, at 480 and 480 eV. The structures were scaled by 0.993 for PBEsol and 1.010 for RPBE, which brings the pure host to that functional's own volume. There is no spin–orbit coupling, and no vibration or temperature. Neighbours are listed out to 2.58 Å, or to 1.22 times the nearest one's distance if that is more. The guest was also pushed 0.3 Å and relaxed again, at the twin's own site along the normal and both ways in the plane, and at the farthest site along the normal.", "known_errors": "These segregation energies haven't been checked against measurements. Wider or longer cells, or denser k-meshes, moved the energies of ten substitutional solutes in nonmagnetic elemental metals by 0.005 eV (5%) on average, and at most by 0.02. Larger cells weren't tried in compounds. A search with three times the starts and no symmetry changed one of 13 cases drawn at random, none of them an interstitial, by over 0.01 eV. That was Ni in TiN, by 0.06, which can leave its site in several directions. A metal's expansion is an estimate, corrected by the finer mesh's stress and a guessed stiffness, and can differ by 0.05 Å from its relaxed structure's.", "doubts": ["Some of these results are doubtful; see the notes after them."], "segregation_energy_on_the_site_nearest_the_fault's_middle_eV": {"r2SCAN": -0.971, "PBEsol": -0.955, "RPBE": -0.848}, "agreement": "The methods agree on the sign. They span 0.123, or 13% of their mean size.", "sites": [{"height_ang": 0.0, "segregation_energy_eV": {"r2SCAN": -0.971, "PBEsol": -0.955, "RPBE": -0.848}, "r2SCAN": {"without_the_guest": {"neighbours_ang": "6 N at 2.159", "bader_charge_e": 1.68}, "neighbours_ang": "4 N at 2.066, 2 Ti at 2.577", "move_off_the_site_ang": 0.64, "bader_charge_e": 0.49, "segregation_on_the_coarser_mesh_eV": -1.055}}, {"height_ang": -2.48, "segregation_energy_eV": {"r2SCAN": 0.155, "PBEsol": 0.113, "RPBE": 0.103}, "r2SCAN": {"without_the_guest": {"neighbours_ang": "3 N at 2.096, 3 N at 2.116", "bader_charge_e": 1.88}, "neighbours_ang": "2 N at 2.014, 1 N at 2.354, 1 N at 2.379, 1 Ti at 2.547", "move_off_the_site_ang": 0.57, "bader_charge_e": 0.17, "segregation_on_the_coarser_mesh_eV": 0.037}}, {"height_ang": -4.94, "segregation_energy_eV": {"r2SCAN": -0.182}, "r2SCAN": {"without_the_guest": {"neighbours_ang": "3 N at 2.113, 3 N at 2.126", "bader_charge_e": 1.82}, "neighbours_ang": "1 N at 1.956, 2 N at 2.189, 2 N at 2.526", "move_off_the_site_ang": 0.57, "bader_charge_e": 0.14, "segregation_on_the_coarser_mesh_eV": -0.249}}, {"height_ang": -7.37, "role": "the reference", "stands_at_eV": 0.0, "r2SCAN": {"without_the_guest": {"neighbours_ang": "3 N at 2.111, 3 N at 2.120", "bader_charge_e": 1.83}, "neighbours_ang": "1 N at 1.930, 1 N at 2.243, 1 N at 2.256, 1 N at 2.441, 1 N at 2.452", "move_off_the_site_ang": 0.53, "bader_charge_e": 0.14}}], "change_in_the_fault's_energy_for_each_percent_of_those_sites_mJ_per_m2": {"about": "It's an estimate for dilute guests spread at random, with no segregation. One part sums the energies on the 3 atomic planes of Ti nearest the fault, and is uncertain by about 11.3, from the reference alone. The other is from the fault's own stress, as each per cent changes the lattice by +0.12%, taken as alike along all axes.", "r2SCAN": -5.9, "its_parts": {"from_the_sites": -13.7, "from_the_lattice": 7.8}}, "relaxation_volume_at_the_reference_from_the_cell's_pressure_r2SCAN_ang3": 6.9, "clean_fault_r2SCAN": {"energy_mJ_per_m2": 437, "expansion_along_the_normal_ang": 0.09, "volume_for_each_site_ang3": 9.53}, "perfect_crystal_r2SCAN": {"space_group": "Fm-3m (225)", "unstrained_cell_to_which_the_indices_refer": {"a_ang": 4.232, "b_ang": 4.232, "c_ang": 4.232, "alpha": 90.0, "beta": 90.0, "gamma": 90.0}, "bulk_modulus_at_fixed_shape_and_sites_GPa": 296}, "structures_r2SCAN": {"about": "The atoms are those nearest the guest, in Å from it, with z along the fault's normal.", "cell_ang": [[8.978, 0.0, 0.0], [-4.489, 7.775, 0.0], [0.0, 0.0, 34.388]], "at_a_height_of_0.0_ang": ["Pt 0.000 0.000 0.000", "N -1.568 -0.217 -1.327", "N -1.568 -0.217 1.327", "N 1.568 -0.217 -1.327", "N 1.568 -0.217 1.327", "Ti -1.565 -2.048 0.000", "Ti 1.565 -2.048 0.000", "Ti 0.000 -1.105 -2.540", "Ti 0.000 -1.105 2.540", "N 0.000 2.461 -1.350", "N 0.000 2.461 1.350", "Ti 3.050 0.636 0.000", "Ti -3.050 0.636 0.000", "N 0.000 -2.839 -1.308", "N 0.000 -2.839 1.308", "Ti 1.479 1.522 -2.482", "Ti 1.479 1.522 2.482", "Ti -1.479 1.522 -2.482", "Ti -1.479 1.522 2.482", "Ti 1.459 3.234 0.000", "Ti -1.459 3.234 0.000", "N 0.000 0.645 -3.709", "N 0.000 0.645 3.709"], "at_the_reference": ["Pt 0.000 0.000 0.000", "N -1.461 -0.829 -0.949", "N 1.939 -0.741 -0.852", "N 0.316 2.065 -0.851", "N 0.318 -1.643 1.776", "N -1.273 1.115 1.775", "Ti 0.286 -1.587 -2.064", "Ti -1.238 1.057 -2.059", "Ti -1.192 -2.392 0.441", "Ti -2.674 0.181 0.441", "N 1.832 1.070 1.700", "Ti 1.778 1.038 -2.016", "Ti 1.772 -2.390 0.452", "Ti -1.193 2.747 0.452", "Ti -1.180 -0.670 2.848", "N 0.266 0.164 -3.244", "Ti 3.240 0.183 0.448", "Ti 1.768 2.731 0.448", "N 0.276 -3.273 -0.801", "N -2.705 1.892 -0.800", "Ti 1.772 -0.661 2.848", "Ti 0.303 1.882 2.847", "N -2.697 -1.546 1.636", "Ti -2.781 -1.595 -2.132", "N 3.272 1.900 -0.799"]}, "notes_on_the_results": {"doubts": ["The two farthest sites differ by 0.182 eV, or 19% of the largest energy near the fault, so the reference is that uncertain.", "The guest lies 0.53 Å off its site at the reference, and not every direction was tried at each site. "]}, "run_times": ["r²SCAN relaxation of the perfect crystal, in the DFT code (2 atoms): 21 s on 8 vCPUs (AMD EPYC).", "a search of a boundary's structures on the learned potential PET-MAD (28 atoms): 35 s on 16 vCPUs (Intel Xeon).", "r²SCAN relaxation of a fault, with single points of it and of the perfect crystal, in the DFT code (28 atoms): 541 s on 16 vCPUs (AMD EPYC).", "a search of a guest's sites and forms on the learned potential PET-MAD (252 atoms): 169 s on 16 vCPUs (AMD EPYC).", "r²SCAN runs of the wide cell without a guest, in the DFT code, 2 runs (252 atoms): 277 to 843 s each on 16 vCPUs (AMD EPYC).", "r²SCAN relaxation and single point of a guest at one site, in the DFT code, 8 runs (252 atoms): 1,245 to 5,193 s each on 32 vCPUs (AMD EPYC, Intel Xeon).", "r²SCAN relaxation and single point of a guest at one site, in the DFT code, 4 runs (252 atoms): 77 to 134 s each on one H100.", "PBEsol search for the perfect crystal's volume, in the DFT code (2 atoms): 8 s on 8 vCPUs (AMD EPYC).", "PBEsol single points on r²SCAN's structures, in the DFT code, 2 runs (252 atoms): 1,515 to 2,870 s each on 32 vCPUs (AMD EPYC 9755, Intel Xeon).", "PBEsol single points on r²SCAN's structures, in the DFT code (252 atoms): 1,469 s on 16 vCPUs (Intel Xeon 6975P-C).", "RPBE search for the perfect crystal's volume, in the DFT code (2 atoms): 6 s on 8 vCPUs (AMD EPYC).", "RPBE single points on r²SCAN's structures, in the DFT code, 2 runs (252 atoms): 1,038 to 1,887 s each on 32 vCPUs (AMD EPYC, AMD EPYC 9755).", "RPBE single points on r²SCAN's structures, in the DFT code (252 atoms): 2,758 s on 16 vCPUs (AMD EPYC 9755)."]}